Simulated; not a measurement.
{"formula": "Hf4GaP", "space_group": "I422", "property": "plasma frequency and Fermi velocity", "method": {"name": "r²SCAN", "program": "The DFT code and BoltzTraP2 26.3.1", "known_error": "In our tests on 28 metals, its plasma frequencies missed the measured ones by 13% in the median and were mostly too high, most of all in the magnets Fe and FeSn, at 1.7 and 2.6 times the measured."}, "notes": ["BoltzTraP2 interpolated the bands from 1183 irreducible k-points. The sums over the Fermi surface are at 300 K, without spin–orbit coupling. The plasma frequency is Drude's, unscreened. All electrons are taken to have one mean free path λ, which isn't calculated. Correlations that make electrons heavier are left out."], "caution": "The crystal's structure or ground state is in some doubt; see the notes after the results.", "values": {"plasma_frequency_eV": 3.27, "rms_fermi_velocity_1e5_m_per_s": 4.17, "resistivity_times_mean_free_path_1e-16_ohm_m2": 21.1, "lowest_plasma_frequency_eV": 2.73, "highest_plasma_frequency_eV": 4.15, "resistivity_times_mean_free_path_along_best_axis_1e-16_ohm_m2": 13.4, "resistivity_times_mean_free_path_along_worst_axis_1e-16_ohm_m2": 29.5}, "structure": {"cell": {"a": 6.531, "c": 5.216}, "sites": [["Hf", "8j", 0.1562, 0.6562, 0.25], ["Ga", "2a", 0, 0, 0], ["P", "2b", 0, 0, 0.5]], "relaxed_in": "r²SCAN", "starting_structure": "a guess, made by putting other elements into another crystal's structure, and relaxing or resizing it with learned potentials"}, "ground_state": {"method": "r²SCAN", "program": "dft", "energy_above_hull_meV_per_atom": 0, "magnetic_order": "none"}, "notes_on_the_results": {"notes": ["The plasma frequency is 2.73 eV in the ab plane and 4.15 along c, with a root mean square of 3.27. On their own k-mesh, these sums have 0.44 states per eV and atom at the Fermi level.", "The resistivity times λ is 29.5 × 10⁻¹⁶ Ω m² in the ab plane and 13.4 along c, with a harmonic mean of 21.1.", "The remaining notes are on the crystal's structure and ground state.", "Learned potentials relaxed some other structures of this formula and put them higher, and DFT didn't calculate them, so one may still be lower."]}, "run_times": {"this_property": ["r²SCAN single point with band energies, 5 runs (6 atoms, 360 k-points): from 18 s (bands at 75 k-points) to 47 s (bands at 320 k-points) on 4 vCPUs (AMD EPYC), summing to 3.0 min.", "r²SCAN single point with band energies, 2 runs (6 atoms, 360 k-points): 16 s (bands at 434 k-points) and 30 s (bands at 1,183 k-points) on 16 vCPUs (AMD EPYC).", "BoltzTraP2, band interpolation and Boltzmann transport, 4 runs (6 atoms, 5 bands): from 4 s (75 irreducible k-points) to 15 s (1,183 irreducible k-points) on 4 vCPUs (AMD EPYC), summing to 29 s.", "Together these used 26 vCPU-minutes."]}}